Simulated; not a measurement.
{"material": "Fm-3m Co(100) on Fm-3m BaO(100)", "family": "metals on semiconductors and insulators", "design": {"substrate": "BaO", "film": "Co Fm-3m", "fit": 1}, "method": "One abrupt interface between two stoichiometric slabs in vacuum, at 0 K, with the film strained to the substrate. Indices are on the axes of each space group's standard setting. Each crystal was relaxed beforehand in r²SCAN+rVV10 in VASP. The learned potential PET-MAD ranked its faces and endings, and with D3 chose the arrangement, and but for magnetic metals and some other magnets set the film's thinning and inner displacements and each slab's far face, which DFT holds as they are. r²SCAN+rVV10 in our DFT code (PAW, 480 eV, dipole correction) relaxed up to 6 Å on each side of the interface, and the same atoms of each slab alone, for up to three pairs of endings. The values are those of the pair with the highest work of separation less the cost of its two cuts, which is the potential's less what the bare slabs gain in DFT. Band edges are those of the unstrained bulk crystals in HSE06, plus any spin–orbit shift from r²SCAN in VASP, lined up by the atoms' potentials in each slab's middle, and followed to the interface along any field there.", "check_against_measurements": {"summary": "The barriers were compared with published measurements on 249 pairs, whatever face was measured and with a pair's two barriers related by its measured gap, and were 0.45 eV off for electrons and 0.53 for holes (root mean square), with the largest misses on wide gaps. Their differences between two substrates under one metal beat predicting none, though for electrons only narrowly without the gaps of over 5 eV, but those between two metals on one substrate didn't: they were 0.44 eV off against 0.38, though 70% of those measured at 0.2 eV or more had the right sign. The works were compared with those of 62 pairs, mostly from liquid drops on ceramics or glass and then raised by 28% (the median by which the solid metals' calculated surface energies exceed their liquids' measured surface tensions), and were 0.76 J/m² too high on average, most of all on nitrides, SiC and diamond, and their differences were worse than predicting none (1.04 against 0.54 J/m²). The dipole is unchecked. Where two metals' barriers were calculated to differ by 0.65 eV or more, the measured difference was typically a third of that, so a ranking of metals is the calculation's, and may not hold in real contacts. The 25 electron barriers that were calculated at 0.6 eV or less, with 1.5 eV or more for holes, were 0.5 eV too low on average. About a fifth of the library was added after this comparison: most of its magnets, ordered alloys and semimetals, every crystal of over 24 atoms, and those with Pr, Nd or a noble gas. Eleven electron barriers with those metals, seven of them Cr's, were then 0.77 eV off, or 0.43 without Cr on BN, which was 2.2 eV too low. Three more were stopped unfinished.", "properties": {"electron barrier": {"bar": "missed, with an error in a change of substrate of 0.63 eV, against a bar of 0.40 and 1.31 for predicting no change", "least_change_taken_as_resolved": "0.65 eV"}, "hole barrier": {"bar": "missed, with an error in a change of substrate of 0.80 eV, against a bar of 0.40 and 1.71 for predicting no change", "least_change_taken_as_resolved": "0.8 eV"}}, "failed": {"a barrier's change between two metals on one substrate": "an error of 0.44 eV, against a bar of 0.40 and 0.38 for predicting no change", "work of separation": "an error in a change of 1.04 J/m², against a bar of 0.45 and 0.54 for predicting no change"}}, "warnings": ["Nothing tests how far the two crystals would react in time, or whether this interface could be grown. Other faces, endings or oxygen contents can give very different values."], "caution": "Some of these results are doubtful; see the notes after them.", "substrate": {"formula": "BaO", "space_group": "Fm-3m", "lattice_lengths_A": [5.516, 5.516, 5.516], "face": "(100)", "cells_in_the_ending": 1, "outer_planes_before_relaxing": "BaO, BaO at 2.8 Å", "on_the_relaxed_bare_face": "each element's outermost atom lies at a depth of 0.0 Å for Ba and 0.1 Å for O", "hse06_gap_eV": 3.23, "r2scan_rvv10_gap_without_spin_orbit_coupling_eV": 2.27, "spin_orbit_coupling_included": true, "bare_ionisation_energy_eV": 4.07, "bare_electron_affinity_eV": 0.85}, "film": {"formula": "Co", "space_group": "Fm-3m", "lattice_lengths_A": [3.502, 3.502, 3.502], "face": "(100)", "cells_in_the_ending": 1, "outer_planes_before_relaxing": "Co, Co at 1.8 Å", "note": "The lattice lengths are the unstrained crystal's, and the bare levels the strained film's.", "bare_work_function_eV": 4.48}, "fit": "5 cells of Co(100) on 2 of BaO(100), with [031] along [001], in 30.4 Å² and 63 atoms; the film is strained by −0.4% and −0.4% in the plane and +0.4% along its normal", "values": {"electron_barrier_eV": 0.77, "hole_barrier_eV": 2.46, "work_of_separation_J_per_m2": 0.74, "shortest_distance_across_A": 2.05, "interface_dipole_eV": 2.86}, "standard_errors": {}, "definitions": {"electron_barrier_eV": "The substrate's conduction edge less the Fermi level.", "hole_barrier_eV": "The Fermi level less the substrate's valence edge.", "work_of_separation_J_per_m2": "The energy to part the interface into two relaxed slabs, with the film still strained.", "shortest_distance_across_A": "The shortest distance between an atom of the substrate and one of the film.", "interface_dipole_eV": "How far joining raises the film's levels against the substrate's, from where a common vacuum level puts them."}, "search": ["the learned potential PET-MAD, with D3's dispersion, relaxed 32 placings, and has a work of separation of 0.81 J/m² for this one", "BaO ends, before relaxing and in one cell of its face, in BaO, BaO at 2.8 Å", "the potential has no spin, and was given Ni in place of Co", "in the search, ferromagnetic Co kept its bulk's structure throughout"], "other_endings": [], "bonding": "shortest distance across 2.05 Å (Co–O, the film's atom first); contacts within 1.17 times their covalent radii and 0.7 Å of both atoms' shortest: Co–O 3.3 per nm² at 2.05 Å, Co–Ba 16.4 per nm² at 3.10–3.75 Å", "structure": {"cell_A": [[3.901, 3.901, 0.0], [-3.901, 3.901, 0.0], [0.0, 0.0, 43.2]], "symbols": "Ba O Ba O Ba O Ba O Ba O Ba O Ba O Ba O Ba O Ba O Ba O Ba O Ba O Ba O Co Co Co Co Co Co Co Co Co Co Co Co Co Co Co Co Co Co Co Co Co Co Co Co Co Co Co Co Co Co Co Co Co Co Co", "substrate_atoms": 28, "positions_from_the_learned_potential_A": [[-0.0, 3.9, 6.6], [-1.96, 5.84, 6.74], [1.95, 1.95, 9.33], [-0.01, 3.9, 9.27], [-0.0, 3.9, 12.11], [1.95, 1.95, 12.11], [-1.95, 5.85, 14.87], [-0.0, 3.9, 14.87], [0.0, 3.9, 17.63], [1.95, 1.95, 17.63], [-1.94, 5.85, 20.4], [0.02, 3.9, 20.37], [-3.88, 3.91, 23.14], [-1.94, 5.81, 22.96], [-0.0, 7.8, 6.6], [1.95, 5.84, 6.74], [-1.95, 1.95, 9.33], [3.89, 3.9, 9.27], [0.0, 0.0, 12.11], [1.95, 5.85, 12.11], [-1.95, 1.95, 14.87], [0.0, 0.0, 14.87], [0.0, 0.0, 17.63], [1.95, 5.85, 17.63], [-1.94, 1.96, 20.42], [-0.01, 0.01, 20.37], [0.01, 3.9, 23.14], [-1.95, 2.01, 23.02], [-2.16, 2.5, 36.6], [2.52, 4.84, 34.84], [-2.16, 2.5, 33.08], [2.52, 4.84, 31.33], [-2.16, 2.5, 29.57], [2.52, 4.84, 27.81], [-2.16, 2.5, 26.05], [0.18, 1.72, 36.6], [-2.94, 4.06, 34.84], [0.18, 1.72, 33.08], [-2.94, 4.06, 31.33], [0.18, 1.72, 29.57], [-2.94, 4.06, 27.81], [0.18, 1.72, 26.05], [0.96, 4.06, 36.6], [1.74, 2.5, 34.84], [0.96, 4.06, 33.08], [1.74, 2.5, 31.33], [0.96, 4.06, 29.57], [1.74, 2.5, 27.81], [0.96, 4.06, 26.05], [-0.6, 7.18, 36.6], [0.18, 5.62, 34.84], [-0.6, 7.18, 33.08], [0.18, 5.62, 31.33], [-0.6, 7.18, 29.57], [0.18, 5.62, 27.81], [-0.6, 7.18, 26.05], [-1.38, 4.84, 36.6], [-0.6, 3.28, 34.84], [-1.38, 4.84, 33.08], [-0.6, 3.28, 31.33], [-1.38, 4.84, 29.57], [-0.6, 3.28, 27.81], [-1.38, 4.84, 26.05]], "relaxed_positions_A": [[-0.0, 3.9, 6.6], [-1.96, 5.84, 6.74], [1.95, 1.95, 9.33], [-0.01, 3.9, 9.27], [0.0, 3.9, 12.11], [1.95, 1.95, 12.11], [-1.95, 5.85, 14.87], [0.0, 3.9, 14.87], [0.0, 3.9, 17.63], [1.95, 1.95, 17.63], [-1.96, 5.89, 20.37], [0.0, 3.94, 20.4], [-3.95, 4.01, 23.18], [-1.96, 5.8, 22.87], [-0.0, 7.8, 6.6], [1.95, 5.84, 6.74], [-1.95, 1.95, 9.33], [3.89, 3.9, 9.27], [0.0, 0.0, 12.11], [1.95, 5.85, 12.11], [-1.95, 1.95, 14.87], [0.0, 0.0, 14.87], [0.0, 0.0, 17.63], [1.95, 5.85, 17.63], [-1.96, 2.0, 20.39], [-0.03, 0.05, 20.4], [-0.01, 4.0, 23.18], [-2.02, 2.2, 23.57], [-2.15, 2.46, 36.56], [2.53, 4.8, 34.8], [-2.15, 2.46, 33.04], [2.53, 4.8, 31.29], [-2.15, 2.46, 29.54], [2.53, 4.84, 27.76], [-2.13, 2.36, 25.61], [0.19, 1.68, 36.56], [-2.93, 4.02, 34.8], [0.19, 1.68, 33.04], [-2.93, 4.02, 31.29], [0.19, 1.68, 29.53], [-2.91, 3.99, 27.75], [0.22, 1.68, 26.12], [0.97, 4.02, 36.56], [1.75, 2.46, 34.8], [0.97, 4.02, 33.04], [1.75, 2.46, 31.29], [0.96, 4.02, 29.53], [1.76, 2.45, 27.81], [0.98, 3.99, 26.14], [-0.59, 7.14, 36.56], [0.19, 5.58, 34.8], [-0.59, 7.14, 33.04], [0.19, 5.58, 31.29], [-0.59, 7.15, 29.53], [0.22, 5.58, 27.75], [-0.59, 7.14, 26.13], [-1.37, 4.8, 36.56], [-0.59, 3.24, 34.8], [-1.37, 4.8, 33.04], [-0.59, 3.24, 31.29], [-1.36, 4.8, 29.54], [-0.63, 3.24, 27.75], [-1.38, 4.83, 26.06]], "largest_force_eV_per_A": 0.046}, "notes_on_the_results": {"known_limit": "Against measurements of liquid metals on crystals with a gap, this method's works of separation did worse than predicting no change. They are those of ideal, clean faces, and can be many times the measured ones, above all on diamond, SiC and nitrides. Our DFT code often warns that a k-mesh, which is shifted off Γ, lacks the crystal's symmetry. For 107 bulk crystals with that warning, the HSE06 gaps were within 0.1 eV of VASP's. Its effect on the slabs is untested. "}, "run_times": ["structure search with the learned potential PET-MAD and D3 (63 atoms): 86 s on 16 vCPUs (Intel Xeon).", "r²SCAN+rVV10 potentials and edges of a bulk crystal in our DFT code (2 atoms): 4 s on 16 vCPUs (AMD EPYC).", "HSE06 band edges of a bulk crystal in our DFT code (2 atoms): 5 s on 16 vCPUs (AMD EPYC).", "r²SCAN+rVV10 relaxation of a slab in our DFT code (63 atoms): 2,441 s on 16 vCPUs (AMD EPYC).", "r²SCAN+rVV10 single point of a slab in our DFT code, 3 runs (28 to 63 atoms): 21 to 840 s each on 16 vCPUs (AMD EPYC).", "r²SCAN+rVV10 relaxation of a slab in our DFT code, 2 runs (28 to 35 atoms): 98 to 104 s each on 16 vCPUs (AMD EPYC, Intel Xeon)."]}